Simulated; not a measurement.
{"subject": "Segregation of Mo to the Σ9 (114)[1-10] symmetric tilt boundary of W (bcc)", "series": ["Guests at the Σ9 (114)[1-10] symmetric tilt boundary of W (bcc), in which the guest changes", "Mo at the grain boundaries of W (bcc), in which the boundary changes", "Mo at the Σ9 (114)[1-10] symmetric tilt boundary of bcc metals, in which the host changes"], "method": "Plane-wave PAW r²SCAN, at a cutoff of 450 eV, with no spin–orbit coupling, zero-point energy or entropy. The periodic cell has 136 sites and one guest for every 0.85 nm² of the boundary, 9.0 Å from its images. Its size is fixed, and its second boundary, whose atoms are held, is 13.0 Å away. The learned potential PET-MAD proposed forms at the boundary from 25 starts. r²SCAN relaxed 8 of those forms, mostly the likeliest to be lowest. The perfect crystal, in a cell of 128 sites, was searched likewise. The starts had the guest both on sites and in holes, and an atom that it replaces goes to the perfect crystal. A guest beside a vacancy wasn't tried, and a large one may lie lower there. Relaxations ran to 0.015 eV/Å, looser than the program's default, on 4 k-points with a Gaussian smearing of 0.25 eV. Each energy is a single point on 24 k-points, at a smearing of 0.15 eV, with a search for lower electronic states, extrapolated to no smearing. In those the program solves a few k-points and interpolates to the rest, which isn't its default, and the search's trials take a coarser mesh. The other cells' meshes are about as dense. The other methods are such single points on r²SCAN's lowest structures, scaled to their own volume of W: PBEsol (330 eV, lengths × 0.9952) and RPBE (330 eV, lengths × 1.0091). Neighbours are an element's atoms up to 1.25 times as far as its nearest. A segregation energy is a form's energy less that of the guest's lowest form in the perfect crystal, so a negative one means that the boundary binds it. Whether the guest would dissolve or precipitate isn't tested.", "known_errors": "In our tests on 14 cases in metals, twice the area moved the lowest segregation energy by 0.04 eV on average (6% of the mean size, and at most 0.20 eV), and the change in the work of separation by 0.05 eV on average (5% of the mean size, and at most 0.39 eV). Harder searches on other potentials found a form over 0.05 eV lower, in the bulk or at the boundary, in none of 40 random cases, and on the faces in 1 of 40.", "lab_check": "This sort missed its lab check, of segregation energies in metals. Differences between guests' enthalpies in one metal were off by 0.43 eV, or 139% of their measured size. The median of three of our higher-energy boundaries stood for a polycrystal. Ours is the lowest site's energy at 0 K, while a measurement is made hot, and averages over many sites.", "clean_boundary": {"method": "r²SCAN", "crystal": "bcc", "sigma": 9, "disorientation_deg": 38.94, "energy_J_m2": 2.654, "excess_volume_A": 0.35, "work_of_separation_J_m2": 5.47, "roomiest_hole_radius_A": 2.22, "roomiest_hole_radius_in_the_bulk_A": 1.77, "repeat_in_coincidence_cells": 1, "found_by": "A search of 4,197 trials on interatomic potentials, ranked by the learned PET-MAD, varied the grains' slide, the boundary's number of atoms and its repeat, at the crystal's composition. r²SCAN relaxed the lowest candidates, and this is the lowest of those that ended soundly, or the simplest that ties with it."}, "in_the_perfect_crystal": [{"form": "in place of W", "r²SCAN": {"site_without_the_guest": {"neighbours": "14 W at a mean 2.92 Å", "Voronoi_volume_A3": 15.9}, "guest_to_neighbours_A": {"W": [2.74, 2.74, 2.74, 2.74, 2.74, 2.74, 2.74, 2.74, 3.17, 3.17, 3.17, 3.17, 3.17, 3.17]}, "guest_Voronoi_volume_A3": 15.9, "largest_move_of_the_host_A": 0.0, "guest_Bader_charge_e": 0.17}}], "at_the_boundary": [{"form": "in place of W, 0.3 Å from the plane (the roomiest site)", "such_places_per_nm2": 4.69, "r²SCAN": {"site_without_the_guest": {"neighbours": "12 W at a mean 3.07 Å", "Voronoi_volume_A3": 19.9}, "guest_to_neighbours_A": {"W": [2.66, 2.84, 2.89, 2.89, 2.96, 3.09, 3.09, 3.19, 3.27, 3.27, 3.33]}, "guest_Voronoi_volume_A3": 19.9, "largest_move_of_the_host_A": 0.01, "guest_Bader_charge_e": 0.41, "segregation_energy_eV": -0.2}}, {"form": "in place of W, 2.0 Å from the plane", "such_places_per_nm2": 4.69, "r²SCAN": {"site_without_the_guest": {"neighbours": "11 W at a mean 2.90 Å", "Voronoi_volume_A3": 17.3}, "guest_to_neighbours_A": {"W": [2.58, 2.67, 2.68, 2.72, 2.72, 2.79, 3.11, 3.11, 3.15, 3.21, 3.21]}, "guest_Voronoi_volume_A3": 17.4, "largest_move_of_the_host_A": 0.03, "guest_Bader_charge_e": 0.16, "segregation_energy_eV": -0.14}}, {"form": "in place of W, 1.3 Å from the plane", "such_places_per_nm2": 4.69, "r²SCAN": {"site_without_the_guest": {"neighbours": "11 W at a mean 2.87 Å", "Voronoi_volume_A3": 16.9}, "guest_to_neighbours_A": {"W": [2.67, 2.68, 2.69, 2.69, 2.69, 2.69, 2.75, 3.11, 3.17, 3.21, 3.21]}, "guest_Voronoi_volume_A3": 16.8, "largest_move_of_the_host_A": 0.01, "guest_Bader_charge_e": 0.07, "segregation_energy_eV": -0.11}}, {"form": "in place of W, 1.4 Å from the plane", "such_places_per_nm2": 4.69, "r²SCAN": {"site_without_the_guest": {"neighbours": "13 W at a mean 2.91 Å", "Voronoi_volume_A3": 16.1}, "guest_to_neighbours_A": {"W": [2.67, 2.68, 2.69, 2.69, 2.7, 2.7, 2.75, 2.86, 3.11, 3.18, 3.18, 3.29, 3.29]}, "guest_Voronoi_volume_A3": 16.0, "largest_move_of_the_host_A": 0.04, "guest_Bader_charge_e": 0.09, "segregation_energy_eV": -0.08}}, {"form": "in place of W, 2.1 Å from the plane", "such_places_per_nm2": 4.69, "r²SCAN": {"site_without_the_guest": {"neighbours": "13 W at a mean 2.92 Å", "Voronoi_volume_A3": 16.4}, "guest_to_neighbours_A": {"W": [2.61, 2.68, 2.72, 2.74, 2.74, 2.79, 2.93, 2.93, 3.13, 3.13, 3.17, 3.18, 3.18]}, "guest_Voronoi_volume_A3": 16.5, "largest_move_of_the_host_A": 0.04, "guest_Bader_charge_e": 0.13, "segregation_energy_eV": -0.04}}, {"form": "in place of W, on the plane (the tightest site)", "such_places_per_nm2": 4.69, "r²SCAN": {"site_without_the_guest": {"neighbours": "11 W at a mean 2.80 Å", "Voronoi_volume_A3": 15.6}, "guest_to_neighbours_A": {"W": [2.58, 2.62, 2.68, 2.69, 2.69, 2.69, 2.69, 2.98, 3.01, 3.09, 3.09]}, "guest_Voronoi_volume_A3": 15.5, "largest_move_of_the_host_A": 0.01, "guest_Bader_charge_e": -0.12, "segregation_energy_eV": -0.03}}], "lowest_form": {"segregation_energy_eV": {"r²SCAN": -0.2, "PBEsol": -0.16, "RPBE": -0.18}, "agreement": "The methods agree on the sign. In r²SCAN, PBEsol and RPBE the boundary binds the guest. They span 0.04 eV, or 20% of the largest."}, "cohesion": {"method": "The cell is parted at the weakest cut that was found for the clean boundary (others may be as weak) by 13 Å of vacuum, with a dipole correction, and relaxed. The change in the work of separation is the guest's energy on the faces less that in its lowest form at the boundary (Rice and Wang's measure), so a positive one strengthens it and a negative one embrittles it. This is ideal brittle parting, with no plasticity, and it matters only as far as the guest gathers there. r²SCAN relaxed 3 of the potential's forms on the faces.", "lab_check": "This sort passed its lab check, of the sign of a guest's effect on cohesion in metals. Most of those measurements are loose, and the size of the change is unchecked.", "with_the_guest_in_its_lowest_form_on_or_just_under_either_face": {"form": "in place of W, in the outermost plane of a face", "r²SCAN": {"site_without_the_guest": {"neighbours": "5 W at a mean 2.68 Å"}, "guest_to_neighbours_A": {"W": [2.57, 2.61, 2.62, 2.63, 3.02]}, "largest_move_of_the_host_A": 0.02, "guest_Bader_charge_e": -0.16, "change_in_work_function_eV": -0.04, "segregation_energy_eV": -0.53}, "change_in_work_of_separation_eV_per_guest": {"r²SCAN": -0.33, "PBEsol": -0.3, "RPBE": -0.3}, "at_this_coverage": {"r²SCAN": {"J_m2": -0.06, "percent_of_the_clean_work": -1.1}}, "agreement": "The methods agree on the sign. In r²SCAN, PBEsol and RPBE it lowers the work of separation of the boundary. They span 0.03 eV, or 9% of the largest."}, "with_the_guest_left_where_that_cut_finds_it": {"form": "in place of W, 0.7 Å beneath the outermost plane of a face, though open to the vacuum", "r²SCAN": {"site_without_the_guest": {"neighbours": "10 W at a mean 2.91 Å"}, "guest_to_neighbours_A": {"W": [2.6, 2.6, 2.69, 2.69, 2.82, 3.08, 3.09, 3.14]}, "largest_move_of_the_host_A": 0.05, "guest_Bader_charge_e": 0.13, "change_in_work_function_eV": -0.03, "segregation_energy_eV": -0.28}, "change_in_work_of_separation_eV_per_guest": {"r²SCAN": -0.07, "PBEsol": -0.09, "RPBE": -0.08}, "at_this_coverage": {"r²SCAN": {"J_m2": -0.01, "percent_of_the_clean_work": -0.2}}, "agreement": "The methods agree on the sign. In r²SCAN, PBEsol and RPBE it lowers the work of this parting, which isn't the easiest. They span 0.02 eV, or 22% of the largest."}}, "structure": {"about": "The lowest form at the boundary, relaxed in r²SCAN, in Å, from the guest outwards. The boundary is normal to z.", "cell": [[8.963, 0.0, 0.0], [0.0, 9.507, 0.0], [0.0, 0.0, 26.092]], "atoms": "Mo 0.00 0.00 0.00; W 0.00 -2.64 -0.31; W 0.00 2.63 1.08; W -2.24 0.48 1.75; W 2.24 0.48 1.75; W 0.00 -1.59 2.50; W 2.24 2.10 -0.32; W -2.24 2.10 -0.32; W 0.00 2.72 -1.67; W -2.24 -2.13 1.08; W 2.24 -2.13 1.08; W 2.24 0.54 -2.39; W -2.25 0.54 -2.39; W 0.00 1.04 3.24; W 0.00 -1.50 -3.06; W 2.24 -2.04 -1.67; W -2.25 -2.04 -1.67; W 0.00 1.12 -3.83; W -4.48 0.01 -0.01; W -2.24 3.17 2.50; W 2.24 3.17 2.50; W 0.00 -4.28 1.75; W -2.24 -1.06 4.00; W 2.24 -1.06 4.00; W 0.00 -4.21 -2.39; W 2.24 3.25 -3.06; W -2.24 3.25 -3.06; W 2.24 -0.97 -4.59; W -2.24 -0.97 -4.59; W 4.48 -2.66 -0.32; W -2.23 -4.74 -0.01; W 2.24 -4.74 -0.01; W -4.48 2.63 1.08; W -4.48 -1.59 2.50; W -2.24 -3.72 3.24; W 2.24 -3.72 3.24; W 0.00 3.70 4.00; W -2.24 1.57 4.73; W 2.24 1.57 4.73; W 4.48 2.72 -1.67; W 0.00 -0.54 5.48; W -4.48 1.04 3.24; W 4.48 -1.50 -3.06; W 0.00 -3.18 4.73; W 2.24 -3.63 -3.83; W -2.24 -3.63 -3.83; W 0.00 3.78 -4.59; W 4.48 1.12 -3.83; W 2.24 1.66 -5.33; W -2.24 1.66 -5.33; W 0.00 -0.46 -6.07; W 0.00 -3.09 -5.33; W -4.48 -4.28 1.75; W 0.00 2.10 6.23; W 4.48 -4.21 -2.39; W -4.48 3.70 4.00; W 4.48 -0.54 5.48; W 2.24 -2.66 6.23; W -2.24 -2.66 6.23; W 0.00 2.18 -6.82; W -4.48 -3.18 4.73; W 2.24 4.21 5.48; W -2.24 4.21 5.48; W 2.24 -0.01 6.98; W -2.24 -0.01 6.98; W 4.48 3.78 -4.59; W 4.48 -0.46 -6.07; W 2.24 -2.57 -6.82; W 4.48 -3.09 -5.33; W -2.24 -2.57 -6.82; W 2.24 4.29 -6.07; W -2.24 4.29 -6.07; W 2.24 0.07 -7.57; W -2.24 0.07 -7.57; W 4.48 2.10 6.23; W 0.00 -2.13 7.71; W 0.00 4.74 6.98; W 4.48 2.18 -6.82; W 2.24 2.62 7.71; W -2.24 2.62 7.71; W 0.00 0.50 8.45; W 0.00 -2.04 -8.32; W 0.00 -4.68 -7.57; W 2.24 2.71 -8.32; W -2.24 2.71 -8.32; W 0.00 0.58 -9.05; W 4.48 -2.13 7.71; W 4.48 4.74 6.98; W 4.48 0.50 8.45; W 2.24 -1.59 9.22; W -2.24 -1.59 9.22; W 4.48 -2.04 -8.32; W 2.24 -4.25 8.45; W -2.24 -4.25 8.45; W 0.00 3.16 9.22; W 4.48 -4.68 -7.57; W 4.48 0.58 -9.05; W 2.24 -1.51 -9.81; W -2.24 -1.51 -9.81; W 2.24 -4.17 -9.05; W -2.24 -4.17 -9.05; W 2.24 1.03 9.99; W -2.24 1.03 9.99; W 0.00 3.25 -9.81; W 0.00 -3.73 9.99; W 0.00 -1.02 10.66; W 4.48 3.16 9.22; W 2.24 1.11 -10.55; W -2.24 1.11 -10.55; W 0.00 -3.64 -10.55; W 4.48 3.25 -9.81; W 0.00 -0.95 -11.30; W 0.00 1.56 11.37; W 2.24 3.74 10.66; W -2.24 3.74 10.66; W 4.48 -3.73 9.99; W 4.48 -1.02 10.66; W 2.24 -3.19 11.37; W -2.24 -3.19 11.37; W 4.48 -3.64 -10.55; W 0.00 1.65 -11.96; W 2.24 3.81 -11.30; W -2.24 3.81 -11.30; W 4.48 -0.95 -11.30; W 4.48 1.56 11.37; W 2.24 -3.10 -11.96; W -2.24 -3.10 -11.96; W 4.48 1.65 -11.96; W 0.00 -2.57 12.73; W 2.24 2.18 12.73; W -2.24 2.18 12.73; W 2.24 -0.48 13.03; W -2.24 -0.48 13.03; W 0.00 4.27 13.03; W 4.48 -2.57 12.73; W 4.48 4.27 13.03"}, "run_times": ["relaxations with the learned potential PET-MAD, which propose the guest's sites, 3 runs (128 to 136 atoms): 82 to 129 s each on 16 vCPUs (AMD EPYC, Intel Xeon).", "r²SCAN relaxation, 14 runs (128 to 136 atoms): 264 to 925 s each on 8 vCPUs (AMD EPYC, AMD EPYC 9755, Intel Xeon).", "r²SCAN single point, with a search for lower electronic states, in the DFT code, 3 runs (128 to 136 atoms): 727 to 1,229 s each on 16 vCPUs (Intel Xeon).", "PBEsol stresses of the perfect crystal, for its lattice, in the DFT code (1 atoms): 4 s on 16 vCPUs (AMD EPYC).", "PBEsol single point, with a search for lower electronic states, in the DFT code, 7 runs (128 to 136 atoms): 14 to 33 s each on one H100.", "RPBE stresses of the perfect crystal, for its lattice, in the DFT code (1 atoms): 5 s on 16 vCPUs (AMD EPYC).", "RPBE single point, with a search for lower electronic states, in the DFT code, 7 runs (128 to 136 atoms): 13 to 36 s each on one H100.", "r²SCAN single point, with a search for lower electronic states, in the DFT code, 9 runs (136 atoms): 42 to 105 s each on one H100.", "r²SCAN relaxation, 5 runs (136 to 137 atoms): 14 to 19 s each on one H100."]}